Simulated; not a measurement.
{"formula": "La2Rh2Zn", "space_group": "Immm", "property": "Bader charges", "method": {"name": "r²SCAN, with Bader's analysis of the density", "program": "our DFT code", "known_error": "In our tests on over 100 crystals, our DFT code's and VASP's mean charges of an element differed by 0.01 e in the median, and by about 0.3 e at most, in perchlorates, where our DFT code's match a calculation with all the electrons."}, "notes": ["A Bader charge is not an oxidation state: in a salt it's usually smaller, and in an alloy it also counts how the atoms share the space.", "Our own script averages the atoms' charges, and gives any maximum of the density on a bond between two like atoms of a non-metal or metalloid to those atoms.", "Electrons between the atoms, as in an electride, count as an atom's unless the density has a maximum there."], "caution": "The crystal's structure or ground state is in some doubt; see the notes after the results.", "structure": {"cell": {"a": 4.346, "b": 5.956, "c": 8.462}, "sites": [["La", "4i", 0, 0, 0.3022], ["Rh", "4g", 0, 0.248, 0], ["Zn", "2b", 0, 0.5, 0.5]], "relaxed_in": "r²SCAN", "starting_structure": "a guess, made by putting other elements into a structure that a learned potential had relaxed, and scaling its cell"}, "values": {"mean_charges_e": {"La": 1.32, "Rh": -1.25, "Zn": -0.14}, "mean_basin_volumes_Å3": {"La": 22.2, "Rh": 23.7, "Zn": 17.8}}, "ground_state": {"method": "r²SCAN", "program": "our DFT code", "energy_above_hull_meV_per_atom": 30, "magnetic_order": "none"}, "notes_on_the_results": {"notes": ["The remaining notes are on the crystal's structure and ground state.", "Learned potentials relaxed some other structures of this formula and put them higher, and DFT didn't calculate them, so one may still be lower."]}, "run_times": {"this_property": ["Our DFT code, r²SCAN single point with Bader charges (5 atoms, 864 k-points): 21 s on 4 vCPUs (AMD EPYC)."]}}